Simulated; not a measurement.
{"material": "R-3m YOF(0001) on P-3m1 SrZn₂As₂(0001)", "family": "junctions of semiconductors and insulators", "design": {"substrate": "SrZn2As2", "film": "YOF", "fit": 1}, "method": "One abrupt interface between two stoichiometric slabs in vacuum, at 0 K, with the film strained to the substrate. Indices are on the axes of each space group's standard setting. Each crystal was relaxed beforehand in r²SCAN+rVV10 in VASP. The learned potential PET-MAD ranked its faces and endings, and with D3 chose the arrangement, and but for magnetic metals and some other magnets set the film's thinning and inner displacements and each slab's far face, which DFT holds as they are. r²SCAN+rVV10 in our DFT code (PAW, 480 eV, dipole correction) relaxed up to 6 Å on each side of the interface, and the same atoms of each slab alone, for up to three pairs of endings. The values are those of the pair with the highest work of separation less the cost of its two cuts, which is the potential's less what the bare slabs gain in DFT. Band edges are those of the unstrained bulk crystals in HSE06, plus any spin–orbit shift from r²SCAN in VASP, lined up by the atoms' potentials in each slab's middle, and followed to the interface along any field there.", "check_against_measurements": {"summary": "The valence offsets were compared with published measurements on 103 pairs, whatever face was measured, and the conduction offsets on 40, many of them derived from measured gaps. They were 0.91 and 0.93 eV off (root mean square). Half of the valence offsets were within 0.38 eV, but 19 missed by over 1 eV, and the worst by 3.9 eV. Sorted afterwards, those with a face that is said to be made neutral by a partly filled plane, or with a warning of a field, did no better than predicting no change, and those with a gap of over 6 eV were about 1.2 eV off. The work and the dipole are unchecked. About a fifth of the library was added after this comparison: most of its magnets, ordered alloys and semimetals, every crystal of over 24 atoms, and those with Pr, Nd or a noble gas.", "properties": {"valence offset": {"bar": "missed, with a mean error in a change of 0.92 eV, against a bar of 0.35 and 1.76 for predicting no change", "least_change_taken_as_resolved": "0.95 eV"}, "conduction offset": {"bar": "missed, with a mean error in a change of 0.70 eV, against a bar of 0.35 and 1.42 for predicting no change", "least_change_taken_as_resolved": "0.95 eV"}}}, "known_limit": "Our DFT code often warns that a k-mesh, which is shifted off Γ, lacks the crystal's symmetry. For 107 bulk crystals with that warning, the HSE06 gaps were within 0.1 eV of VASP's. Its effect on the slabs is untested.", "warnings": ["Nothing tests how far the two crystals would react in time, or whether this interface could be grown. Other faces, endings or oxygen contents can give very different values."], "substrate": {"formula": "SrZn2As2", "space_group": "P-3m1", "lattice_lengths_A": [4.202, 4.202, 7.247], "face": "(0001)", "cells_in_the_ending": 1, "outer_planes_before_relaxing": "Zn, As at 0.7 Å, Sr at 2.7 Å", "on_the_relaxed_bare_face": "each element's outermost atom lies at a depth of 0.0 Å for Zn, 0.3 Å for As and 2.5 Å for Sr", "hse06_gap_eV": 1.09, "r2scan_rvv10_gap_without_spin_orbit_coupling_eV": 0.73, "spin_orbit_coupling_included": true, "bare_ionisation_energy_eV": 4.71, "bare_electron_affinity_eV": 3.62}, "film": {"formula": "YOF", "space_group": "R-3m", "lattice_lengths_A": [3.786, 3.786, 18.832], "face": "(0001)", "cells_in_the_ending": 1, "outer_planes_before_relaxing": "F, Y at 1.0 Å, O at 1.6 Å", "on_the_relaxed_bare_face": "each element's outermost atom lies at a depth of 0.0 Å for F, 1.1 Å for Y and 1.8 Å for O", "note": "The lattice lengths are the unstrained crystal's, and the bare levels the strained film's.", "hse06_gap_eV": 6.66, "r2scan_rvv10_gap_without_spin_orbit_coupling_eV": 5.47, "spin_orbit_coupling_included": true, "bare_ionisation_energy_eV": 7.71, "bare_electron_affinity_eV": 1.05}, "fit": "4 cells of YOF(0001) on 3 of SrZn₂As₂(0001), with [11-20] along [1-100], in 45.9 Å² and 132 atoms; the film is strained by −3.9% and −3.9% in the plane and +4.1% along its normal", "values": {"valence_offset_eV": -3.5, "conduction_offset_eV": 2.07, "work_of_separation_J_per_m2": 0.32, "shortest_distance_across_A": 2.34, "interface_dipole_eV": -0.51, "alignment": "straddling (type I), with the lower conduction edge in SrZn₂As₂ and the higher valence edge in SrZn₂As₂"}, "standard_errors": {}, "definitions": {"valence_offset_eV": "The film's valence edge less the substrate's.", "conduction_offset_eV": "The film's conduction edge less the substrate's.", "work_of_separation_J_per_m2": "The energy to part the interface into two relaxed slabs, with the film still strained.", "shortest_distance_across_A": "The shortest distance between an atom of the substrate and one of the film.", "interface_dipole_eV": "How far joining raises the film's levels against the substrate's, from where a common vacuum level puts them."}, "search": ["the learned potential PET-MAD, with D3's dispersion, relaxed 32 placings, and has a work of separation of 0.42 J/m² for this one", "SrZn₂As₂ ends, before relaxing and in one cell of its face, in Zn, As at 0.7 Å, Sr at 2.7 Å", "YOF ends, before relaxing and in one cell of its face, in F, Y at 1.0 Å, O at 1.6 Å"], "other_endings": [], "bonding": "shortest distance across 2.34 Å (F–Zn, the film's atom first); contacts within 1.17 times their covalent radii and 0.7 Å of both atoms' shortest: none", "structure": {"cell_A": [[0.0, 7.278, 0.0], [-6.303, -3.639, 0.0], [0.0, 0.0, 61.44]], "symbols": "Zn As Sr As Zn Zn As Sr As Zn Zn As Sr As Zn Zn As Sr As Zn Zn As Sr As Zn Zn As Sr As Zn Zn As Sr As Zn Zn As Sr As Zn Zn As Sr As Zn Zn As Sr As Zn Zn As Sr As Zn Zn As Sr As Zn F Y O O Y F F Y O O Y F F Y O O Y F F Y O O Y F F Y O O Y F F Y O O Y F F Y O O Y F F Y O O Y F F Y O O Y F F Y O O Y F F Y O O Y F F Y O O Y F", "substrate_atoms": 60, "positions_from_the_learned_potential_A": [[-2.1, 1.21, 6.96], [-4.21, 2.43, 7.3], [-4.2, 0.0, 9.41], [-2.1, 1.21, 11.38], [-4.2, 2.43, 12.1], [-2.1, 1.21, 13.97], [-4.2, 2.43, 14.69], [-4.2, 0.0, 16.66], [-2.1, 1.21, 18.63], [-4.2, 2.43, 19.35], [-2.1, 1.21, 21.22], [-4.2, 2.43, 21.94], [-4.2, 0.0, 23.91], [-2.1, 1.21, 25.87], [-4.2, 2.43, 26.59], [-2.1, 1.21, 28.46], [-4.21, 2.43, 29.17], [-4.19, -0.01, 31.16], [-2.11, 1.2, 33.2], [-4.22, 2.43, 33.56], [-4.2, -2.43, 6.96], [-0.0, 2.43, 7.3], [-6.3, -3.64, 9.41], [-4.2, -2.43, 11.38], [-6.3, -1.21, 12.1], [-4.2, -2.43, 13.97], [-6.3, -1.21, 14.69], [0.0, 0.0, 16.66], [-4.2, -2.43, 18.63], [-6.3, -1.21, 19.35], [-4.2, -2.43, 21.22], [-6.3, -1.21, 21.94], [0.0, 0.0, 23.91], [-4.2, -2.43, 25.87], [-6.3, -1.21, 26.59], [-4.2, -2.43, 28.46], [-0.0, 2.42, 29.17], [-0.02, -0.01, 31.17], [-4.19, -2.41, 33.19], [-0.01, 2.42, 33.57], [-0.0, 4.85, 6.96], [-2.1, -1.21, 7.3], [-2.1, 3.64, 9.41], [-0.0, 4.85, 11.38], [-2.1, 6.07, 12.1], [-0.0, 4.85, 13.97], [-2.1, 6.07, 14.69], [-2.1, 3.64, 16.66], [-0.0, 4.85, 18.63], [-2.1, 6.07, 19.35], [-0.0, 4.85, 21.22], [-2.1, 6.07, 21.94], [-2.1, 3.64, 23.91], [-0.0, 4.85, 25.87], [-2.1, 6.07, 26.59], [-0.0, 4.85, 28.46], [-2.1, 6.06, 29.16], [-2.11, 3.65, 31.16], [-0.01, 4.84, 33.18], [-2.08, 6.06, 33.8], [-0.76, 4.09, 54.48], [-1.81, 5.9, 53.34], [-2.86, 4.08, 52.72], [-1.81, 5.91, 51.02], [-2.87, 0.45, 50.4], [-0.76, 4.09, 49.28], [-6.02, 2.27, 47.92], [-0.76, 4.08, 46.81], [-1.82, 5.9, 46.19], [-0.76, 4.08, 44.47], [-1.82, 5.9, 43.85], [-2.87, 4.09, 42.74], [-1.81, 5.9, 41.34], [-2.86, 0.44, 40.25], [-0.76, 4.08, 39.62], [-6.04, 2.26, 37.91], [-0.75, 4.08, 37.3], [-1.86, 5.94, 35.99], [-0.76, 0.45, 54.48], [-1.81, 2.27, 53.34], [-2.86, 0.45, 52.72], [-1.81, 2.27, 51.02], [-2.87, 4.09, 50.4], [-0.76, 0.45, 49.28], [-6.02, -1.37, 47.92], [-0.76, 0.45, 46.81], [-1.82, 2.27, 46.19], [-0.76, 0.45, 44.47], [-1.82, 2.27, 43.85], [-2.87, 0.45, 42.74], [-1.82, 2.26, 41.34], [-2.86, 4.09, 40.25], [-0.76, 0.45, 39.62], [-6.02, -1.37, 37.92], [-0.76, 0.46, 37.32], [-1.8, 2.29, 36.2], [-3.92, 2.27, 54.48], [-4.97, 4.08, 53.34], [-6.02, 2.27, 52.72], [-4.97, 4.09, 51.02], [-6.02, -1.37, 50.4], [-3.92, 2.27, 49.28], [-2.87, 4.08, 47.92], [-3.92, 2.27, 46.81], [-4.97, 4.09, 46.19], [-3.92, 2.27, 44.47], [-4.97, 4.08, 43.85], [-6.02, 2.27, 42.74], [-4.96, 4.08, 41.34], [-6.02, -1.38, 40.27], [-3.92, 2.26, 39.61], [-2.85, 4.11, 37.91], [-3.91, 2.26, 37.33], [-4.98, 4.04, 36.2], [-3.92, -1.37, 54.48], [-4.97, 0.45, 53.34], [-6.02, -1.37, 52.72], [-4.97, 0.45, 51.02], [-6.02, 2.27, 50.4], [-3.92, -1.37, 49.28], [-2.87, 0.45, 47.92], [-3.92, -1.37, 46.81], [-4.97, 0.45, 46.19], [-3.92, -1.37, 44.47], [-4.97, 0.45, 43.85], [-6.02, -1.37, 42.74], [-4.96, 0.45, 41.34], [-6.02, 2.26, 40.25], [-3.92, -1.38, 39.62], [-2.85, 0.42, 37.92], [-3.93, -1.38, 37.31], [-4.94, 0.44, 36.18]], "relaxed_positions_A": [[-2.1, 1.21, 6.96], [-4.21, 2.43, 7.3], [-4.2, 0.0, 9.41], [-2.1, 1.21, 11.38], [-4.2, 2.43, 12.1], [-2.1, 1.21, 13.97], [-4.2, 2.43, 14.69], [-4.2, 0.0, 16.66], [-2.1, 1.21, 18.63], [-4.2, 2.43, 19.35], [-2.1, 1.21, 21.22], [-4.2, 2.43, 21.94], [-4.2, 0.0, 23.91], [-2.1, 1.21, 25.87], [-4.2, 2.43, 26.59], [-2.1, 1.21, 28.46], [-4.2, 2.43, 29.18], [-4.19, -0.01, 31.13], [-2.1, 1.2, 33.21], [-4.2, 2.43, 33.54], [-4.2, -2.43, 6.96], [-0.0, 2.43, 7.3], [-6.3, -3.64, 9.41], [-4.2, -2.43, 11.38], [-6.3, -1.21, 12.1], [-4.2, -2.43, 13.97], [-6.3, -1.21, 14.69], [0.0, 0.0, 16.66], [-4.2, -2.43, 18.63], [-6.3, -1.21, 19.35], [-4.2, -2.43, 21.22], [-6.3, -1.21, 21.94], [0.0, 0.0, 23.91], [-4.2, -2.43, 25.87], [-6.3, -1.21, 26.59], [-4.2, -2.43, 28.46], [0.0, 2.42, 29.18], [-0.01, -0.01, 31.14], [-4.18, -2.41, 33.22], [0.0, 2.42, 33.56], [-0.0, 4.85, 6.96], [-2.1, -1.21, 7.3], [-2.1, 3.64, 9.41], [0.0, 4.85, 11.38], [-2.1, 6.07, 12.1], [0.0, 4.85, 13.97], [-2.1, 6.07, 14.69], [-2.1, 3.64, 16.66], [0.0, 4.85, 18.63], [-2.1, 6.07, 19.35], [0.0, 4.85, 21.22], [-2.1, 6.07, 21.94], [-2.1, 3.64, 23.91], [0.0, 4.85, 25.87], [-2.1, 6.07, 26.59], [0.0, 4.85, 28.46], [-2.1, 6.06, 29.17], [-2.1, 3.65, 31.14], [0.0, 4.84, 33.22], [-2.08, 6.06, 33.74], [-0.77, 4.09, 54.49], [-1.82, 5.91, 53.35], [-2.87, 4.09, 52.72], [-1.82, 5.91, 51.03], [-2.88, 0.45, 50.41], [-0.77, 4.09, 49.29], [-6.03, 2.27, 47.92], [-0.77, 4.09, 46.82], [-1.82, 5.91, 46.2], [-0.77, 4.09, 44.48], [-1.82, 5.91, 43.86], [-2.87, 4.09, 42.75], [-1.82, 5.91, 41.37], [-2.88, 0.45, 40.26], [-0.77, 4.09, 39.65], [-6.05, 2.27, 37.95], [-0.77, 4.09, 37.31], [-1.86, 5.94, 36.07], [-0.77, 0.45, 54.49], [-1.82, 2.27, 53.35], [-2.87, 0.45, 52.72], [-1.82, 2.27, 51.03], [-2.88, 4.09, 50.41], [-0.77, 0.45, 49.29], [-6.03, -1.37, 47.92], [-0.77, 0.45, 46.82], [-1.82, 2.27, 46.2], [-0.77, 0.45, 44.48], [-1.82, 2.27, 43.86], [-2.87, 0.45, 42.75], [-1.83, 2.27, 41.37], [-2.87, 4.09, 40.26], [-0.77, 0.45, 39.65], [-6.03, -1.37, 37.95], [-0.78, 0.46, 37.33], [-1.82, 2.3, 36.25], [-3.92, 2.27, 54.49], [-4.98, 4.09, 53.35], [-6.03, 2.27, 52.72], [-4.98, 4.09, 51.03], [-6.03, -1.37, 50.41], [-3.93, 2.27, 49.29], [-2.88, 4.09, 47.92], [-3.93, 2.27, 46.82], [-4.98, 4.09, 46.2], [-3.93, 2.27, 44.48], [-4.98, 4.09, 43.86], [-6.03, 2.27, 42.75], [-4.97, 4.08, 41.37], [-6.03, -1.37, 40.27], [-3.93, 2.27, 39.63], [-2.86, 4.11, 37.95], [-3.92, 2.27, 37.35], [-5.0, 4.05, 36.25], [-3.92, -1.37, 54.49], [-4.98, 0.45, 53.35], [-6.03, -1.37, 52.72], [-4.98, 0.45, 51.03], [-6.03, 2.27, 50.41], [-3.93, -1.37, 49.29], [-2.88, 0.45, 47.92], [-3.93, -1.37, 46.82], [-4.98, 0.45, 46.2], [-3.93, -1.37, 44.48], [-4.98, 0.45, 43.86], [-6.03, -1.37, 42.75], [-4.97, 0.46, 41.37], [-6.03, 2.27, 40.26], [-3.93, -1.37, 39.65], [-2.87, 0.43, 37.96], [-3.94, -1.37, 37.32], [-4.95, 0.45, 36.23]], "largest_force_eV_per_A": 0.014}, "notes_on_the_results": {"warnings": ["In the slab of YOF, the elements' potentials have shifted from the bulk's by amounts that differ by 0.40 eV, and their mean places its edges."]}, "run_times": ["structure search with the learned potential PET-MAD and D3 (132 atoms): 115 s on 16 vCPUs (AMD EPYC).", "r²SCAN+rVV10 potentials and edges of a bulk crystal in our DFT code, 2 runs (5 to 6 atoms): 5 to 11 s each on 16 vCPUs (AMD EPYC).", "HSE06 band edges of a bulk crystal in our DFT code, 2 runs (5 to 6 atoms): 7 to 9 s each on 16 vCPUs (AMD EPYC).", "r²SCAN+rVV10 relaxation of a slab in our DFT code, 3 runs (60 to 132 atoms): 76 to 1,307 s each on 16 vCPUs (AMD EPYC, Intel Xeon).", "r²SCAN+rVV10 single point of a slab in our DFT code, 3 runs (60 to 132 atoms): 65 to 345 s each on 16 vCPUs (AMD EPYC, Intel Xeon)."]}